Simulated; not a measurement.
{"series": "Adsorption of the hydrides of C, N, O and F on bare β-Si₃N₄(10-10)", "what_changes": "the element", "about": "These values are gathered from the members' own records, and the series may have further members that aren't given here. A pair of members is compared in the methods that have both. The methods disagree on it if two put it in opposite orders, each by more than any stated margin, and it's otherwise too close to tell if one is within that margin. Signs are counted likewise. A percentage is null where the mean size is within the margin. Agreement between methods doesn't show that they're right.", "quantities": [{"quantity": "adsorption energy, in eV", "methods_and_checks": ["Plane-wave PAW DFT, with one adsorbate in a periodic slab's cell. A learned potential proposed the poses, r²SCAN+rVV10 relaxed the best, and the other functionals took its lowest structure, which they relaxed again on metals and left as it was elsewhere, so another form may be lower in them. Each value is for the lowest structure found in which the adsorbate stays whole, counted from the clean slab and the free adsorbate, and is negative for binding. A member that reacted in every start, or in effect in its lowest structure, is missing. Reactions weren't searched for and no barrier was calculated, so a member with no remark on a lower product may be only metastable too. Members can also differ in their cell, as each one's coverage shows, and unlike surfaces in their slab's thickness and in how fully they're ended."], "members": [{"member": "CH4", "note": "0.8 per nm²; no bond to the surface; its class is unchecked against measurements", "r²SCAN+rVV10": -0.26, "rev-vdW-DF2": -0.22, "RPBE-D3": -0.22, "HSE06-D3": -0.29, "ωB97M-V": -0.28}, {"member": "NH3", "note": "0.8 per nm²; N bonded to the surface's Si at 1.90 Å; its class is unchecked against measurements", "r²SCAN+rVV10": -2.19, "rev-vdW-DF2": -2.04, "RPBE-D3": -1.92, "HSE06-D3": -2.21, "ωB97M-V": -2.18}, {"member": "H2O", "note": "0.8 per nm²; O bonded to the surface's Si at 1.87 Å; its class is unchecked against measurements", "r²SCAN+rVV10": -1.5, "rev-vdW-DF2": -1.34, "RPBE-D3": -1.2, "HSE06-D3": -1.47, "ωB97M-V": -1.51}, {"member": "HF", "note": "0.8 per nm²; F bonded to the surface's Si at 1.99 Å; the search also met a lower product of a reaction, at -4.78 eV in r²SCAN+rVV10; its class is unchecked against measurements", "r²SCAN+rVV10": -0.71, "rev-vdW-DF2": -0.58, "RPBE-D3": -0.48, "HSE06-D3": -0.63, "ωB97M-V": -0.7}], "agreement": {"margin": 0.05, "all methods": {"on_each_member's_sign": {"agree": 4, "disagree": 0}, "on_each_pair's_order": {"agree": 6, "disagree": 0}}, "rev-vdW-DF2 against r²SCAN+rVV10": {"on_each_member's_sign": {"agree": 4, "disagree": 0}, "on_each_pair's_order": {"agree": 6, "disagree": 0}, "mean_difference": 0.12, "mean_absolute_difference_as_percent_of_the_mean_size": 10.3, "mean_absolute_difference_in_changes_between_members_as_percent_of_their_mean_size": 5.8}, "RPBE-D3 against r²SCAN+rVV10": {"on_each_member's_sign": {"agree": 4, "disagree": 0}, "on_each_pair's_order": {"agree": 6, "disagree": 0}, "mean_difference": 0.21, "mean_absolute_difference_as_percent_of_the_mean_size": 18.0, "mean_absolute_difference_in_changes_between_members_as_percent_of_their_mean_size": 12.5}, "HSE06-D3 against r²SCAN+rVV10": {"on_each_member's_sign": {"agree": 4, "disagree": 0}, "on_each_pair's_order": {"agree": 6, "disagree": 0}, "mean_difference": 0.015, "mean_absolute_difference_as_percent_of_the_mean_size": 3.4, "mean_absolute_difference_in_changes_between_members_as_percent_of_their_mean_size": 5.8}, "ωB97M-V against r²SCAN+rVV10": {"on_each_member's_sign": {"agree": 4, "disagree": 0}, "on_each_pair's_order": {"agree": 6, "disagree": 0}, "mean_difference": -0.0025, "mean_absolute_difference_as_percent_of_the_mean_size": 1.1, "mean_absolute_difference_in_changes_between_members_as_percent_of_their_mean_size": 1.7}}}]}